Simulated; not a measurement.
{"material": "Cmcm SrSn(010) on P6₃/mmc WSe₂(0001)", "family": "metals on semiconductors and insulators", "design": {"substrate": "WSe2", "film": "SrSn", "fit": 1}, "method": "One abrupt interface between two stoichiometric slabs in vacuum, at 0 K, with the film strained to the substrate. Indices are on the axes of each space group's standard setting. Each crystal was relaxed beforehand in r²SCAN+rVV10 in VASP. The learned potential PET-MAD ranked its faces and endings, and with D3 chose the arrangement, and but for magnetic metals and some other magnets set the film's thinning and inner displacements and each slab's far face, which DFT holds as they are. r²SCAN+rVV10 in our DFT code (PAW, 480 eV, dipole correction) relaxed up to 6 Å on each side of the interface, and the same atoms of each slab alone, for up to three pairs of endings. The values are those of the pair with the highest work of separation less the cost of its two cuts, which is the potential's less what the bare slabs gain in DFT. Band edges are those of the unstrained bulk crystals in HSE06, plus any spin–orbit shift from r²SCAN in VASP, lined up by the atoms' potentials in each slab's middle, and followed to the interface along any field there.", "check_against_measurements": {"summary": "The barriers were compared with published measurements on 249 pairs, whatever face was measured and with a pair's two barriers related by its measured gap, and were 0.45 eV off for electrons and 0.53 for holes (root mean square), with the largest misses on wide gaps. Their differences between two substrates under one metal beat predicting none, though for electrons only narrowly without the gaps of over 5 eV, but those between two metals on one substrate didn't: they were 0.44 eV off against 0.38, though 70% of those measured at 0.2 eV or more had the right sign. The works were compared with those of 62 pairs, mostly from liquid drops on ceramics or glass and then raised by 28% (the median by which the solid metals' calculated surface energies exceed their liquids' measured surface tensions), and were 0.76 J/m² too high on average, most of all on nitrides, SiC and diamond, and their differences were worse than predicting none (1.04 against 0.54 J/m²). The dipole is unchecked. Where two metals' barriers were calculated to differ by 0.65 eV or more, the measured difference was typically a third of that, so a ranking of metals is the calculation's, and may not hold in real contacts. The 25 electron barriers that were calculated at 0.6 eV or less, with 1.5 eV or more for holes, were 0.5 eV too low on average. About a fifth of the library was added after this comparison: most of its magnets, ordered alloys and semimetals, every crystal of over 24 atoms, and those with Pr, Nd or a noble gas. Eleven electron barriers with those metals, seven of them Cr's, were then 0.77 eV off, or 0.43 without Cr on BN, which was 2.2 eV too low. Three more were stopped unfinished.", "properties": {"electron barrier": {"bar": "missed, with an error in a change of substrate of 0.63 eV, against a bar of 0.40 and 1.31 for predicting no change", "least_change_taken_as_resolved": "0.65 eV"}, "hole barrier": {"bar": "missed, with an error in a change of substrate of 0.80 eV, against a bar of 0.40 and 1.71 for predicting no change", "least_change_taken_as_resolved": "0.8 eV"}}, "failed": {"a barrier's change between two metals on one substrate": "an error of 0.44 eV, against a bar of 0.40 and 0.38 for predicting no change", "work of separation": "an error in a change of 1.04 J/m², against a bar of 0.45 and 0.54 for predicting no change"}}, "known_limit": "Against measurements of liquid metals on crystals with a gap, this method's works of separation did worse than predicting no change. They are those of ideal, clean faces, and can be many times the measured ones, above all on diamond, SiC and nitrides.", "warnings": ["Nothing tests how far the two crystals would react in time, or whether this interface could be grown. Other faces, endings or oxygen contents can give very different values."], "substrate": {"formula": "WSe2", "space_group": "P6_3/mmc", "lattice_lengths_A": [3.299, 3.299, 13.083], "face": "(0001)", "cells_in_the_ending": 1, "outer_planes_before_relaxing": "Se, W at 1.7 Å", "on_the_relaxed_bare_face": "each element's outermost atom lies at a depth of 0.0 Å for Se and 1.7 Å for W", "hse06_gap_eV": 1.42, "r2scan_rvv10_gap_without_spin_orbit_coupling_eV": 1.12, "spin_orbit_coupling_included": true, "bare_ionisation_energy_eV": 5.12, "bare_electron_affinity_eV": 3.7}, "film": {"formula": "SrSn", "space_group": "Cmcm", "lattice_lengths_A": [5.071, 12.067, 4.5], "face": "(010)", "cells_in_the_ending": 1, "outer_planes_before_relaxing": "Sr, Sn at 0.7 Å, Sn at 2.6 Å", "on_the_relaxed_bare_face": "each element's outermost atom lies at a depth of 0.0 Å for Sr and 0.6 Å for Sn", "note": "The lattice lengths are the unstrained crystal's, and the bare levels the strained film's.", "bare_work_function_eV": 1.96}, "fit": "4 cells of SrSn(010) on 9 of WSe₂(0001), with [102] along [11-20], in 84.8 Å² and 140 atoms; the film is strained by −2.4% and −4.8% in the plane and +1.8% along its normal", "values": {"electron_barrier_eV": 0.34, "hole_barrier_eV": 1.07, "work_of_separation_J_per_m2": 0.64, "shortest_distance_across_A": 3.15, "interface_dipole_eV": -2.09}, "standard_errors": {}, "definitions": {"electron_barrier_eV": "The substrate's conduction edge less the Fermi level.", "hole_barrier_eV": "The Fermi level less the substrate's valence edge.", "work_of_separation_J_per_m2": "The energy to part the interface into two relaxed slabs, with the film still strained.", "shortest_distance_across_A": "The shortest distance between an atom of the substrate and one of the film.", "interface_dipole_eV": "How far joining raises the film's levels against the substrate's, from where a common vacuum level puts them."}, "search": ["the learned potential PET-MAD, with D3's dispersion, relaxed 32 placings, and has a work of separation of 0.87 J/m² for this one", "WSe₂ ends, before relaxing and in one cell of its face, in Se, W at 1.7 Å", "SrSn ends, before relaxing and in one cell of its face, in Sr, Sn at 0.7 Å, Sn at 2.6 Å"], "other_endings": [], "bonding": "shortest distance across 3.15 Å (Sr–Se, the film's atom first); contacts within 1.17 times their covalent radii and 0.7 Å of both atoms' shortest: Sr–Se 9.4 per nm² at 3.15–3.59 Å", "structure": {"cell_A": [[9.898, 0.0, 0.0], [-4.949, 8.572, 0.0], [0.0, 0.0, 50.4]], "symbols": "Se W Se Se W Se Se W Se Se W Se Se W Se Se W Se Se W Se Se W Se Se W Se Se W Se Se W Se Se W Se Se W Se Se W Se Se W Se Se W Se Se W Se Se W Se Se W Se Se W Se Se W Se Se W Se Se W Se Se W Se Se W Se Se W Se Se W Se Se W Se Se W Se Se W Se Se W Se Se W Se Se W Se Se W Se Se W Se Se W Se Sr Sn Sn Sr Sr Sn Sn Sr Sr Sn Sn Sr Sr Sn Sn Sr Sr Sn Sn Sr Sr Sn Sn Sr Sr Sn Sn Sr Sr Sn Sn Sr", "substrate_atoms": 108, "positions_from_the_learned_potential_A": [[1.66, 0.95, 7.42], [0.0, 1.9, 9.08], [1.65, 0.95, 10.74], [-0.0, 1.9, 14.05], [1.65, 0.95, 15.72], [-0.0, 1.9, 17.39], [1.65, 0.95, 20.6], [-0.0, 1.9, 22.26], [1.65, 0.95, 23.93], [-0.01, 1.92, 27.23], [1.62, 0.97, 28.91], [-0.01, 1.93, 30.57], [0.01, 3.8, 7.42], [-1.65, 4.76, 9.08], [0.0, 3.8, 10.74], [-1.65, 4.76, 14.05], [-0.0, 3.81, 15.72], [-1.65, 4.76, 17.39], [-0.0, 3.81, 20.6], [-1.65, 4.76, 22.26], [-0.0, 3.81, 23.93], [-1.67, 4.78, 27.24], [-0.01, 3.82, 28.9], [-1.67, 4.78, 30.53], [-1.64, 6.66, 7.42], [-3.3, 7.61, 9.08], [-1.65, 6.66, 10.74], [-3.3, 7.62, 14.05], [-1.65, 6.67, 15.72], [-3.3, 7.62, 17.39], [-1.65, 6.67, 20.6], [-3.3, 7.62, 22.26], [-1.65, 6.67, 23.93], [-3.32, 7.63, 27.24], [-1.66, 6.7, 28.91], [-3.31, 7.64, 30.57], [4.96, 0.95, 7.42], [3.3, 1.9, 9.08], [4.95, 0.95, 10.74], [3.3, 1.9, 14.05], [4.95, 0.95, 15.72], [3.3, 1.9, 17.39], [4.95, 0.95, 20.6], [3.3, 1.9, 22.26], [4.95, 0.95, 23.93], [3.29, 1.92, 27.25], [4.95, 0.96, 28.9], [3.3, 1.91, 30.53], [3.31, 3.8, 7.42], [1.65, 4.76, 9.08], [3.3, 3.8, 10.74], [1.65, 4.76, 14.05], [3.3, 3.81, 15.72], [1.65, 4.76, 17.39], [3.3, 3.81, 20.6], [1.65, 4.76, 22.26], [3.3, 3.81, 23.93], [1.64, 4.78, 27.23], [3.28, 3.83, 28.91], [1.62, 4.76, 30.57], [1.66, 6.66, 7.42], [0.0, 7.61, 9.08], [1.65, 6.66, 10.74], [-0.0, 7.62, 14.05], [1.65, 6.67, 15.72], [-0.0, 7.62, 17.39], [1.65, 6.67, 20.6], [-0.0, 7.62, 22.26], [1.65, 6.67, 23.93], [-0.01, 7.63, 27.24], [1.64, 6.67, 28.91], [-0.0, 7.62, 30.57], [8.25, 0.95, 7.42], [6.6, 1.9, 9.08], [8.25, 0.95, 10.74], [6.6, 1.9, 14.05], [8.25, 0.95, 15.72], [6.6, 1.9, 17.39], [8.25, 0.95, 20.6], [6.6, 1.9, 22.26], [8.25, 0.95, 23.93], [6.59, 1.91, 27.24], [8.24, 0.97, 28.91], [6.6, 1.92, 30.57], [6.61, 3.8, 7.42], [4.95, 4.76, 9.08], [6.6, 3.8, 10.74], [4.95, 4.76, 14.05], [6.6, 3.81, 15.72], [4.95, 4.76, 17.39], [6.6, 3.81, 20.6], [4.95, 4.76, 22.26], [6.6, 3.81, 23.93], [4.93, 4.78, 27.24], [6.57, 3.82, 28.91], [4.93, 4.77, 30.57], [4.96, 6.66, 7.42], [3.3, 7.61, 9.08], [4.95, 6.66, 10.74], [3.3, 7.62, 14.05], [4.95, 6.67, 15.72], [3.3, 7.62, 17.39], [4.95, 6.67, 20.6], [3.3, 7.62, 22.26], [4.95, 6.67, 23.93], [3.29, 7.63, 27.25], [4.93, 6.68, 28.92], [3.28, 7.64, 30.59], [2.05, 5.49, 42.98], [-1.04, 4.41, 42.4], [3.29, 7.63, 40.44], [0.2, 6.56, 39.68], [3.28, 7.64, 36.92], [0.17, 6.57, 36.27], [2.06, 5.53, 34.39], [-0.99, 4.4, 33.5], [-1.66, 7.63, 42.98], [5.14, 6.56, 42.4], [4.52, 1.2, 40.44], [1.43, 0.13, 39.68], [4.52, 1.21, 36.92], [1.43, 0.14, 36.27], [-1.67, 7.64, 34.35], [5.13, 6.58, 33.29], [5.76, 3.34, 42.98], [2.67, 2.27, 42.4], [-2.9, 5.49, 40.44], [3.91, 4.42, 39.68], [-2.92, 5.5, 36.91], [3.9, 4.42, 36.28], [5.75, 3.36, 34.35], [2.61, 2.31, 33.5], [-0.42, 1.2, 42.98], [6.38, 0.13, 42.4], [0.81, 3.34, 40.44], [7.62, 2.27, 39.68], [0.8, 3.35, 36.94], [7.6, 2.29, 36.27], [-0.45, 1.18, 34.39], [6.38, 0.14, 33.31]], "relaxed_positions_A": [[1.66, 0.95, 7.42], [0.0, 1.9, 9.08], [1.65, 0.95, 10.74], [0.0, 1.9, 14.05], [1.65, 0.95, 15.72], [0.0, 1.9, 17.39], [1.65, 0.95, 20.6], [0.0, 1.9, 22.26], [1.65, 0.95, 23.93], [-0.01, 1.92, 27.17], [1.61, 0.95, 28.85], [-0.0, 1.93, 30.54], [0.01, 3.8, 7.42], [-1.65, 4.76, 9.08], [0.0, 3.8, 10.74], [-1.65, 4.76, 14.05], [0.0, 3.81, 15.72], [-1.65, 4.76, 17.39], [0.0, 3.81, 20.6], [-1.65, 4.76, 22.26], [0.0, 3.81, 23.93], [-1.67, 4.78, 27.21], [0.01, 3.81, 28.84], [-1.67, 4.78, 30.5], [-1.64, 6.66, 7.42], [-3.3, 7.61, 9.08], [-1.65, 6.66, 10.74], [-3.3, 7.62, 14.05], [-1.65, 6.67, 15.72], [-3.3, 7.62, 17.39], [-1.65, 6.67, 20.6], [-3.3, 7.62, 22.26], [-1.65, 6.67, 23.93], [-3.31, 7.63, 27.18], [-1.65, 6.71, 28.86], [-3.31, 7.64, 30.54], [4.96, 0.95, 7.42], [3.3, 1.9, 9.08], [4.95, 0.95, 10.74], [3.3, 1.9, 14.05], [4.95, 0.95, 15.72], [3.3, 1.9, 17.39], [4.95, 0.95, 20.6], [3.3, 1.9, 22.26], [4.95, 0.95, 23.93], [3.29, 1.91, 27.2], [4.97, 0.95, 28.86], [3.29, 1.91, 30.5], [3.31, 3.8, 7.42], [1.65, 4.76, 9.08], [3.3, 3.8, 10.74], [1.65, 4.76, 14.05], [3.3, 3.81, 15.72], [1.65, 4.76, 17.39], [3.3, 3.81, 20.6], [1.65, 4.76, 22.26], [3.3, 3.81, 23.93], [1.64, 4.77, 27.17], [3.29, 3.85, 28.85], [1.63, 4.76, 30.54], [1.66, 6.66, 7.42], [0.0, 7.61, 9.08], [1.65, 6.66, 10.74], [0.0, 7.62, 14.05], [1.65, 6.67, 15.72], [0.0, 7.62, 17.39], [1.65, 6.67, 20.6], [0.0, 7.62, 22.26], [1.65, 6.67, 23.93], [0.0, 7.63, 27.18], [1.63, 6.65, 28.86], [0.01, 7.63, 30.54], [8.25, 0.95, 7.42], [6.6, 1.9, 9.08], [8.25, 0.95, 10.74], [6.6, 1.9, 14.05], [8.25, 0.95, 15.72], [6.6, 1.9, 17.39], [8.25, 0.95, 20.6], [6.6, 1.9, 22.26], [8.25, 0.95, 23.93], [6.6, 1.91, 27.18], [8.26, 0.98, 28.86], [6.6, 1.91, 30.54], [6.61, 3.8, 7.42], [4.95, 4.76, 9.08], [6.6, 3.8, 10.74], [4.95, 4.76, 14.05], [6.6, 3.81, 15.72], [4.95, 4.76, 17.39], [6.6, 3.81, 20.6], [4.95, 4.76, 22.26], [6.6, 3.81, 23.93], [4.94, 4.78, 27.18], [6.57, 3.8, 28.86], [4.94, 4.77, 30.54], [4.96, 6.66, 7.42], [3.3, 7.61, 9.08], [4.95, 6.66, 10.74], [3.3, 7.62, 14.05], [4.95, 6.67, 15.72], [3.3, 7.62, 17.39], [4.95, 6.67, 20.6], [3.3, 7.62, 22.26], [4.95, 6.67, 23.93], [3.29, 7.63, 27.2], [4.95, 6.67, 28.86], [3.28, 7.64, 30.54], [2.04, 5.5, 43.0], [-1.05, 4.42, 42.42], [3.27, 7.64, 40.45], [0.18, 6.57, 39.69], [3.28, 7.64, 36.92], [0.18, 6.58, 36.26], [2.05, 5.52, 34.34], [-1.02, 4.41, 33.56], [-1.67, 7.64, 43.0], [5.13, 6.57, 42.42], [4.51, 1.21, 40.45], [1.42, 0.14, 39.69], [4.52, 1.21, 36.92], [1.43, 0.13, 36.26], [-1.68, 7.64, 34.32], [5.12, 6.58, 33.36], [5.75, 3.35, 43.0], [2.66, 2.28, 42.42], [-2.91, 5.5, 40.45], [3.9, 4.43, 39.69], [-2.91, 5.5, 36.92], [3.9, 4.43, 36.26], [5.75, 3.36, 34.32], [2.64, 2.3, 33.57], [-0.43, 1.21, 43.0], [6.37, 0.14, 42.42], [0.8, 3.35, 40.45], [7.61, 2.28, 39.69], [0.8, 3.36, 36.93], [7.6, 2.29, 36.26], [-0.44, 1.19, 34.34], [6.36, 0.15, 33.42]], "largest_force_eV_per_A": 0.035}, "run_times": ["structure search with the learned potential PET-MAD and D3 (140 atoms): 129 s on 16 vCPUs (AMD EPYC).", "r²SCAN+rVV10 potentials and edges of a bulk crystal in our DFT code (6 atoms): 6 s on 16 vCPUs (AMD EPYC).", "HSE06 band edges of a bulk crystal in our DFT code (6 atoms): 15 s on 16 vCPUs (AMD EPYC).", "r²SCAN+rVV10 relaxation of a slab in our DFT code, 3 runs (32 to 140 atoms): 38 to 303 s each on 16 vCPUs (AMD EPYC).", "r²SCAN+rVV10 single point of a slab in our DFT code (140 atoms): 214 s on 60 vCPUs (AMD EPYC).", "r²SCAN+rVV10 single point of a slab in our DFT code (108 atoms): 269 s on 16 vCPUs (AMD EPYC).", "r²SCAN+rVV10 single point of a slab in our DFT code (32 atoms): 44 s on 16 vCPUs (AMD EPYC)."]}